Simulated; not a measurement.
{"formula": "Rb3Y(IO3)6", "space_group": "P-1", "property": "orbital make-up of the electronic states", "method": {"name": "r²SCAN, with Löwdin's projections of the states", "program": "our DFT code", "known_error": "In our tests on 61 crystals, our DFT code and VASP agreed within 0.05 eV on a centre and 1 point on a share nine times in ten, but another choice of orbitals often changes a share by 10 to 60% of itself, and typically moves a centre by 0.1 eV, or by 0.3 for an early metal's d and 0.7 for a metal's p."}, "notes": ["Our DFT code projects the states on free atoms' orbitals, made orthogonal by Löwdin's method, and our own script averages over energy, so counts and shares are approximate.", "A shell's centre is the mean energy of the middle 80% of its filled states, over all its element's atoms, and its marks are the means around their 10% and 90% points. Its count includes its share of the bonds, so a formally empty shell has one too.", "What a shell has below the lowest energy that is counted, as in the 2s bands of N, O and F, is left out, so its count can be short.", "Energies are from the valence-band top, and states are counted down to −12 eV, or −17 for Rb 4p. A shell may have gaps between its marks, so its centre is a mean and needn't be a level. Weight in a distant band can pull a mark far out, and the centre too.", "The shares of the highest filled and the lowest empty state are means over any states that are degenerate with them. Those within 0.3 eV can differ, since a flatter band nearby can outweigh that state.", "The rest of the states lies in shells that aren't named, such as most elements' outer s, or in no orbital, as between the atoms. Most metals' empty p shells aren't projected on, so their neighbours' counts and shares take in part of that weight.", "The d shell of Y is wide enough to take in part of the neighbours' states, so its weight in the filled states can be too high.", "These states are calculated without spin–orbit coupling, which would split I 5p and Rb 4p.", "The remaining notes are on the crystal's structure and ground state.", "The gap in r²SCAN is typically 20 to 30% too narrow, by our tests."], "values": {"filled_shells": {"Rb 4p": {"electrons_per_atom": 6.0, "centre_eV": -8.51, "lower_mark_eV": -8.7, "upper_mark_eV": -8.4}, "Y 4d": {"electrons_per_atom": 1.2, "centre_eV": -3.25, "lower_mark_eV": -6.9, "upper_mark_eV": -1.2}, "I 5p": {"electrons_per_atom": 2.2, "centre_eV": -5.0, "lower_mark_eV": -7.0, "upper_mark_eV": -2.4}, "O 2p": {"electrons_per_atom": 5.0, "centre_eV": -2.24, "lower_mark_eV": -5.5, "upper_mark_eV": -0.7}}, "shares_within_0.3_eV_of_the_valence_band_top_percent": {"O 2p": 78, "I 5p": 8, "the rest": 14}, "shares_within_0.3_eV_of_the_conduction_band_bottom_percent": {"I 5p": 54, "O 2p": 28, "Y 4d": 2, "the rest": 16}, "shares_of_the_highest_filled_state_percent": {"O 2p": 78, "I 5p": 8, "the rest": 14}, "shares_of_the_lowest_empty_state_percent": {"I 5p": 54, "O 2p": 25, "Y 4d": 4, "the rest": 17}}, "structure": {"cell": {"a": 7.144, "b": 7.155, "c": 10.881, "alpha": 72.15, "beta": 87.57, "gamma": 72.21}, "sites": [["Rb", "1a", 0, 0, 0], ["Rb", "2i", 0.0214, 0.1668, 0.6035], ["Y", "1e", 0.5, 0.5, 0], ["I", "2i", 0.0287, 0.5651, 0.8068], ["I", "2i", 0.4521, 0.4048, 0.3704], ["I", "2i", 0.4796, 0.9577, 0.1916], ["O", "2i", 0.1394, 0.299, 0.8117], ["O", "2i", 0.1464, 0.6968, 0.6728], ["O", "2i", 0.1756, 0.5744, 0.9396], ["O", "2i", 0.2039, 0.403, 0.405], ["O", "2i", 0.214, 0.065, 0.1857], ["O", "2i", 0.4073, 0.5119, 0.194], ["O", "2i", 0.4353, 0.656, 0.3885], ["O", "2i", 0.4475, 0.9678, 0.6785], ["O", "2i", 0.4591, 0.8429, 0.9444]], "relaxed_in": "r²SCAN", "starting_structure": "a guess, made by putting other elements into another crystal's structure, and relaxing or resizing it with learned potentials"}, "ground_state": {"method": "r²SCAN", "program": "our DFT code", "energy_above_hull_meV_per_atom": 0, "magnetic_order": "none"}, "notes_on_the_results": {"notes": ["The highest energy at which Rb 4p holds most of the states is −8.39 eV, and the next band begins 2.15 eV above that."]}, "run_times": {"this_property": ["Our DFT code, r²SCAN single point with density of states (28 atoms, 48 k-points, 432-point k-mesh for the density of states): 2.6 min on 16 vCPUs (Intel Xeon)."]}}